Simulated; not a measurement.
{"property": "segregation of a dopant, solute or vacancy to a planar fault", "host": "GaN", "host_structure": "zinc-blende", "fault": "intrinsic stacking fault on (1 1 1)", "guest": "Te on a site of N, at a charge of +1", "series": ["Guests on sites of N at the intrinsic stacking fault on (1 1 1) in zinc-blende GaN"], "definition": "A segregation energy is that of the cell with the guest at a site, less that with it at the reference, 10.1 Å from the fault's middle. A negative one means that the fault binds the guest. The cell has a uniform background of opposite charge, and no free carriers. The record is for this charge alone, which needn't be the stable one. The fault is polar: in r²SCAN an electron's potential energy steps by +0.177 eV across it, as the height rises towards the cation face. So a positive guest lies 0.177 eV higher anywhere below the fault, until free carriers screen the step. Its energies are shifted to count from the crystal on the other side, with the repeated cell's own field taken out. Every method takes r²SCAN's step, so they agree more than they otherwise would.", "method": "r²SCAN, with plane waves and PAW, in a fixed periodic cell of 192 sites, in which the faults lie 21 Å apart and the guest 11.0 Å from its images. The learned potential PET-MAD, which knows no charge, relaxed 24 starts, with the guest or its neighbours pushed off each site. r²SCAN relaxed every atom, from each ideal site, shaken and without symmetry. The plane waves faded out smoothly about a cutoff of 510 eV, with Gaussian smearing of 0.01 eV, and energies are taken to zero width. The k-mesh was 2×2×1, shifted off Γ. The DFT code's search for lower electronic states ran on each final structure, and included magnetic ones. HSE06 and PBEsol repeated the main sites as single points on r²SCAN's structures, at 480 and 480 eV. The structures were scaled by 1.000 for PBEsol, which brings the pure host to that functional's own volume. There is no spin–orbit coupling, and no vibration or temperature. Neighbours are listed out to 2.38 Å, or to 1.22 times the nearest one's distance if that is more.", "known_errors": "No segregation energy has been checked against a measurement. Wider or longer cells moved ten guests' energies by 0.003 eV (3%) on average, and at most by 0.019. A search with about three times the starts, and harder shakes, changed one of 32 cases drawn at random by over 0.01 eV: an interstitial H, by 0.08. None of those guests had a lone pair.", "segregation_energy_on_the_site_nearest_the_fault's_middle_eV": {"r2SCAN": 0.206, "HSE06": 0.233, "PBEsol": 0.177}, "agreement": "The methods agree on the sign. They span 0.056, or 27% of their mean size.", "lowest_site_near_the_fault": {"height_ang": 4.87, "segregation_energy_eV": {"r2SCAN": -0.066, "HSE06": -0.079, "PBEsol": -0.06}}, "sites": [{"height_ang": -0.32, "segregation_energy_eV": {"r2SCAN": 0.206, "HSE06": 0.233, "PBEsol": 0.177}, "r2SCAN": {"without_the_guest": {"stacking": "hexagonal", "neighbours_ang": "4 Ga at 1.947", "bader_charge_e": -1.67}, "neighbours_ang": "4 Ga at 2.425", "move_off_the_site_ang": 0.05, "bader_charge_e": -0.67, "gap_on_a_mesh_that_misses_the_band_edges_eV": 2.98}}, {"height_ang": 2.27, "segregation_energy_eV": {"r2SCAN": 0.01, "HSE06": 0.018, "PBEsol": 0.001}, "r2SCAN": {"without_the_guest": {"stacking": "hexagonal", "neighbours_ang": "4 Ga at 1.946", "bader_charge_e": -1.66}, "neighbours_ang": "3 Ga at 2.421, 1 Ga at 2.450", "move_off_the_site_ang": 0.04, "bader_charge_e": -0.66, "gap_on_a_mesh_that_misses_the_band_edges_eV": 2.98}}, {"height_ang": -2.92, "segregation_energy_eV": {"r2SCAN": 0.225}, "r2SCAN": {"without_the_guest": {"stacking": "cubic", "neighbours_ang": "4 Ga at 1.948", "bader_charge_e": -1.66}, "neighbours_ang": "4 Ga at 2.424", "move_off_the_site_ang": 0.05, "bader_charge_e": -0.66, "gap_on_a_mesh_that_misses_the_band_edges_eV": 2.9}}, {"height_ang": 4.87, "segregation_energy_eV": {"r2SCAN": -0.066, "HSE06": -0.079, "PBEsol": -0.06}, "r2SCAN": {"without_the_guest": {"stacking": "cubic", "neighbours_ang": "4 Ga at 1.948", "bader_charge_e": -1.66}, "neighbours_ang": "3 Ga at 2.420, 1 Ga at 2.449", "move_off_the_site_ang": 0.06, "bader_charge_e": -0.66, "gap_on_a_mesh_that_misses_the_band_edges_eV": 2.95}}, {"height_ang": -8.11, "segregation_energy_eV": {"r2SCAN": 0.179}, "r2SCAN": {"without_the_guest": {"stacking": "cubic", "neighbours_ang": "4 Ga at 1.948", "bader_charge_e": -1.66}, "neighbours_ang": "3 Ga at 2.418, 1 Ga at 2.429", "move_off_the_site_ang": 0.02, "bader_charge_e": -0.65, "gap_on_a_mesh_that_misses_the_band_edges_eV": 2.83}}, {"height_ang": 10.06, "role": "the reference", "stands_at_eV": 0.0, "r2SCAN": {"without_the_guest": {"stacking": "cubic", "neighbours_ang": "4 Ga at 1.948", "bader_charge_e": -1.66}, "neighbours_ang": "3 Ga at 2.418, 1 Ga at 2.429", "move_off_the_site_ang": 0.02, "bader_charge_e": -0.65, "gap_on_a_mesh_that_misses_the_band_edges_eV": 2.85}}], "clean_fault_r2SCAN": {"energy_mJ_per_m2": -52.3, "expansion_along_the_normal_ang": -0.007, "volume_for_each_site_ang3": 11.38}, "perfect_crystal_r2SCAN": {"space_group": "F-43m (216)", "unstrained_cell_to_which_the_indices_refer": {"a_ang": 4.499, "b_ang": 4.499, "c_ang": 4.499, "alpha": 90.0, "beta": 90.0, "gamma": 90.0}, "bulk_modulus_at_fixed_shape_and_sites_GPa": 196, "unstrained_gap_eV": 2.18}, "structures_r2SCAN": {"about": "The atoms are those nearest the guest, in Å from it, with z along the fault's normal.", "cell_ang": [[9.543, -5.51, 0.0], [0.0, 11.019, 0.0], [0.0, 0.0, 20.771]], "at_a_height_of_-0.32_ang": ["Te 0.000 0.000 0.000", "Ga 1.964 1.134 0.859", "Ga 0.000 -2.268 0.859", "Ga -1.964 1.134 0.859", "Ga 0.000 0.000 -2.426", "Ga 0.000 0.000 3.280", "N 1.654 2.836 0.041", "N 3.283 0.014 0.041", "N -1.629 -2.850 0.041", "N 1.629 -2.850 0.041", "N -3.283 0.014 0.041", "N -1.654 2.836 0.041", "N 1.646 0.950 -2.679", "N 0.000 -1.901 -2.679", "N -1.646 0.950 -2.679", "N 1.645 0.950 2.735", "N 0.000 -1.899 2.735", "N -1.645 0.950 2.735"], "at_the_reference": ["Te 0.000 0.000 0.000", "Ga -1.966 -1.136 0.833", "Ga 0.000 2.270 0.833", "Ga 1.966 -1.135 0.833", "Ga 0.000 0.000 -2.429", "N 1.636 2.848 0.018", "N -3.284 -0.008 0.018", "N -1.636 2.848 0.018", "N 3.285 -0.007 0.018", "N -1.648 -2.841 0.018", "N 1.649 -2.841 0.018", "N 1.647 0.950 -2.686", "N -1.646 0.950 -2.686", "N 0.000 -1.901 -2.686", "N -1.650 -0.953 2.717", "N 0.000 1.905 2.717", "N 1.650 -0.953 2.717"]}, "run_times": ["r²SCAN relaxation of the perfect crystal, in the DFT code (2 atoms): 8 s on 8 vCPUs (AMD EPYC).", "r²SCAN relaxation of a fault, with single points of it and of the perfect crystal, in the DFT code, 2 runs (16 to 34 atoms): 32 to 112 s each on 16 vCPUs (AMD EPYC).", "a search of a guest's sites and forms on the learned potential PET-MAD (192 atoms): 157 s on 16 vCPUs (Intel Xeon).", "r²SCAN runs of the wide cell without a guest, in the DFT code, 2 runs (192 atoms): 13 to 72 s each on 16 vCPUs (AMD EPYC).", "r²SCAN relaxation and single point of a guest at one site, in the DFT code, 6 runs (192 atoms): 296 to 866 s each on 16 vCPUs (AMD EPYC, Intel Xeon, Intel Xeon 6975P-C).", "HSE06 single points on r²SCAN's structures, in the DFT code (192 atoms): 77 s on one H100.", "PBEsol search for the perfect crystal's volume, in the DFT code (2 atoms): 4 s on 8 vCPUs (AMD EPYC).", "PBEsol single points on r²SCAN's structures, in the DFT code, 4 runs (192 atoms): 121 to 365 s each on 16 vCPUs (AMD EPYC, Intel Xeon)."]}